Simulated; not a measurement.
{"material": "Cmcm HfGe₂(010) on Pnma Cs₂S(100)", "family": "metals on semiconductors and insulators", "design": {"substrate": "Cs2S", "film": "HfGe2", "fit": 1}, "method": "One abrupt interface between two stoichiometric slabs in vacuum, at 0 K, with the film strained to the substrate. Indices are on the axes of each space group's standard setting. Each crystal was relaxed beforehand in r²SCAN+rVV10 in VASP. The learned potential PET-MAD ranked its faces and endings, and with D3 chose the arrangement, and but for magnetic metals and some other magnets set the film's thinning and inner displacements and each slab's far face, which DFT holds as they are. r²SCAN+rVV10 in our DFT code (PAW, 480 eV, dipole correction) relaxed up to 6 Å on each side of the interface, and the same atoms of each slab alone, for up to three pairs of endings. The values are those of the pair with the highest work of separation less the cost of its two cuts, which is the potential's less what the bare slabs gain in DFT. Band edges are those of the unstrained bulk crystals in HSE06, plus any spin–orbit shift from r²SCAN in VASP, lined up by the atoms' potentials in each slab's middle, and followed to the interface along any field there.", "check_against_measurements": {"summary": "The barriers were compared with published measurements on 249 pairs, whatever face was measured and with a pair's two barriers related by its measured gap, and were 0.45 eV off for electrons and 0.53 for holes (root mean square), with the largest misses on wide gaps. Their differences between two substrates under one metal beat predicting none, though for electrons only narrowly without the gaps of over 5 eV, but those between two metals on one substrate didn't: they were 0.44 eV off against 0.38, though 70% of those measured at 0.2 eV or more had the right sign. The works were compared with those of 62 pairs, mostly from liquid drops on ceramics or glass and then raised by 28% (the median by which the solid metals' calculated surface energies exceed their liquids' measured surface tensions), and were 0.76 J/m² too high on average, most of all on nitrides, SiC and diamond, and their differences were worse than predicting none (1.04 against 0.54 J/m²). The dipole is unchecked. Where two metals' barriers were calculated to differ by 0.65 eV or more, the measured difference was typically a third of that, so a ranking of metals is the calculation's, and may not hold in real contacts. The 25 electron barriers that were calculated at 0.6 eV or less, with 1.5 eV or more for holes, were 0.5 eV too low on average. About a fifth of the library was added after this comparison: most of its magnets, ordered alloys and semimetals, every crystal of over 24 atoms, and those with Pr, Nd or a noble gas. Eleven electron barriers with those metals, seven of them Cr's, were then 0.77 eV off, or 0.43 without Cr on BN, which was 2.2 eV too low. Three more were stopped unfinished.", "properties": {"electron barrier": {"bar": "missed, with an error in a change of substrate of 0.63 eV, against a bar of 0.40 and 1.31 for predicting no change", "least_change_taken_as_resolved": "0.65 eV"}, "hole barrier": {"bar": "missed, with an error in a change of substrate of 0.80 eV, against a bar of 0.40 and 1.71 for predicting no change", "least_change_taken_as_resolved": "0.8 eV"}}, "failed": {"a barrier's change between two metals on one substrate": "an error of 0.44 eV, against a bar of 0.40 and 0.38 for predicting no change", "work of separation": "an error in a change of 1.04 J/m², against a bar of 0.45 and 0.54 for predicting no change"}}, "known_limit": "Against measurements of liquid metals on crystals with a gap, this method's works of separation did worse than predicting no change. They are those of ideal, clean faces, and can be many times the measured ones, above all on diamond, SiC and nitrides.", "warnings": ["Nothing tests how far the two crystals would react in time, or whether this interface could be grown. Other faces, endings or oxygen contents can give very different values."], "caution": "Some of these results are doubtful; see the notes after them.", "substrate": {"formula": "Cs2S", "space_group": "Pnma", "lattice_lengths_A": [8.469, 5.354, 10.415], "face": "(100)", "cells_in_the_ending": 1, "outer_planes_before_relaxing": "Cs, Cs at 1.5 Å, S₂ at 2.3 Å", "on_the_relaxed_bare_face": "each element's outermost atom lies at a depth of 0.0 Å for Cs and 1.8 Å for S", "hse06_gap_eV": 3.22, "r2scan_rvv10_gap_without_spin_orbit_coupling_eV": 2.75, "spin_orbit_coupling_included": true, "bare_ionisation_energy_eV": 2.37, "bare_electron_affinity_eV": -0.85}, "film": {"formula": "HfGe2", "space_group": "Cmcm", "lattice_lengths_A": [3.78, 14.938, 3.733], "face": "(010)", "cells_in_the_ending": 1, "outer_planes_before_relaxing": "Hf, Ge at 0.7 Å, Ge at 2.5 Å", "on_the_relaxed_bare_face": "each element's outermost atom lies at a depth of 0.0 Å for Ge and 0.2 Å for Hf", "note": "The lattice lengths are the unstrained crystal's, and the bare levels the strained film's.", "bare_work_function_eV": 3.88}, "fit": "4 cells of HfGe₂(010) on 1 of Cs₂S(100), with [101] along [010], in 55.8 Å² and 78 atoms; the film is strained by +0.9% and −2.1% in the plane and +0.7% along its normal", "values": {"electron_barrier_eV": 2.8, "hole_barrier_eV": 0.42, "work_of_separation_J_per_m2": 0.52, "shortest_distance_across_A": 3.87, "interface_dipole_eV": 1.93}, "standard_errors": {"electron_barrier_eV": 0.2, "hole_barrier_eV": 0.2, "interface_dipole_eV": 0.2}, "definitions": {"electron_barrier_eV": "The substrate's conduction edge less the Fermi level.", "hole_barrier_eV": "The Fermi level less the substrate's valence edge.", "work_of_separation_J_per_m2": "The energy to part the interface into two relaxed slabs, with the film still strained.", "shortest_distance_across_A": "The shortest distance between an atom of the substrate and one of the film.", "interface_dipole_eV": "How far joining raises the film's levels against the substrate's, from where a common vacuum level puts them.", "standard_errors": "Rough allowances for tied endings, a field in a slab, charge in r²SCAN's bands or a semimetal's gap on the k-mesh. They aren't statistical, and leave out the method's own error."}, "search": ["the learned potential PET-MAD, with D3's dispersion, relaxed 32 placings of 4 pairs of endings, and has a work of separation of 0.28 J/m² for this one", "Cs₂S ends, before relaxing and in one cell of its face, in Cs, Cs at 1.5 Å, S₂ at 2.3 Å", "HfGe₂ ends, before relaxing and in one cell of its face, in Hf, Ge at 0.7 Å, Ge at 2.5 Å"], "other_endings": ["in the same DFT with HfGe₂ ending in Ge₂, Hf at 2.2 Å, Ge at 2.9 Å, which ranks 0.19 J/m² behind: electron barrier 2.80 eV, hole barrier 0.42 eV, dipole +3.29 eV and work of separation 0.43 J/m², with a bare work function of 5.25 eV for HfGe₂ and Ge–Cs nearest across (its joined cell's furthest atom, of Cs, moved 1.37 Å; less sure, for charge in r²SCAN's own bands, states deep in a bare slab's gap and a rearranged joined cell)", "in the same DFT with Cs₂S ending in Cs, Cs at 1.0 Å, S₂ at 1.9 Å, Cs at 2.8 Å and HfGe₂ ending in Ge₂, Hf at 2.2 Å, Ge at 2.9 Å, which ranks 0.20 J/m² behind: electron barrier 2.78 eV, hole barrier 0.44 eV, dipole +2.76 eV and work of separation 0.39 J/m², with a bare ionisation energy of 2.93 eV for Cs₂S, a bare work function of 5.25 eV for HfGe₂ and Ge–Cs nearest across (its joined cell's furthest atom, of Cs, moved 0.72 Å; less sure, for charge in r²SCAN's own bands)"], "bonding": "shortest distance across 3.87 Å (Ge–Cs, the film's atom first); contacts within 1.17 times their covalent radii and 0.7 Å of both atoms' shortest: Ge–Cs 3.6 per nm² at 3.87–4.17 Å, Hf–Cs 7.2 per nm² at 4.37–4.63 Å", "structure": {"cell_A": [[5.354, 0.0, 0.0], [0.0, 10.415, 0.0], [0.0, 0.0, 51.2]], "symbols": "Cs Cs S S Cs Cs Cs Cs S S Cs Cs Cs Cs S S Cs Cs Cs Cs S S Cs Cs Cs Cs S S Cs Cs Ge Ge Hf Ge Ge Hf Ge Ge Hf Ge Ge Hf Ge Ge Hf Ge Ge Hf Ge Ge Hf Ge Ge Hf Ge Ge Hf Ge Ge Hf Ge Ge Hf Ge Ge Hf Ge Ge Hf Ge Ge Hf Ge Ge Hf Ge Ge Hf", "substrate_atoms": 30, "positions_from_the_learned_potential_A": [[4.02, 3.32, 6.82], [1.34, 0.14, 7.69], [1.34, 3.79, 8.7], [4.01, 9.39, 9.17], [4.02, 6.1, 9.62], [4.02, 1.87, 10.81], [1.34, 8.6, 11.34], [1.34, 4.42, 12.19], [1.34, 1.16, 13.07], [4.02, 6.37, 13.21], [4.02, 9.66, 14.0], [4.02, 3.38, 15.04], [1.34, 7.03, 15.48], [1.34, 0.76, 16.51], [1.34, 4.05, 17.31], [4.02, 9.26, 17.44], [4.02, 5.97, 18.24], [4.02, 1.82, 19.27], [1.34, 8.59, 19.71], [1.34, 4.45, 20.75], [1.34, 1.16, 21.54], [4.02, 6.37, 21.68], [4.02, 9.64, 22.63], [4.02, 3.41, 23.5], [1.35, 7.11, 24.08], [1.35, 0.84, 25.3], [1.35, 4.16, 25.54], [4.02, 8.95, 25.97], [4.03, 5.43, 27.11], [1.33, 8.58, 28.14], [5.35, 7.55, 44.38], [2.67, 7.56, 44.37], [1.33, 8.85, 42.08], [1.33, 6.24, 41.67], [5.34, 10.15, 39.8], [5.34, 7.55, 39.08], [1.33, 6.25, 36.92], [1.33, 8.85, 36.92], [2.6, 7.62, 34.8], [5.21, 7.41, 33.87], [1.32, 8.85, 32.33], [4.0, 8.84, 31.83], [5.35, 2.35, 44.38], [2.67, 2.35, 44.37], [1.33, 3.64, 42.08], [1.33, 1.04, 41.67], [5.34, 4.95, 39.8], [5.34, 2.34, 39.08], [1.33, 1.04, 36.92], [1.33, 3.64, 36.92], [2.58, 2.42, 34.78], [5.25, 2.24, 33.88], [1.33, 3.64, 32.01], [4.0, 3.65, 31.88], [2.67, 10.16, 44.38], [5.35, 10.16, 44.37], [4.01, 1.04, 42.08], [4.01, 8.85, 41.67], [2.67, 2.34, 39.8], [2.67, 10.15, 39.08], [4.01, 8.85, 36.92], [4.01, 1.04, 36.92], [0.05, 10.08, 34.8], [2.81, 10.29, 33.86], [3.95, 1.03, 31.02], [1.28, 1.03, 31.85], [2.67, 4.95, 44.38], [5.35, 4.95, 44.37], [4.01, 6.25, 42.08], [4.01, 3.64, 41.67], [2.67, 7.55, 39.8], [2.67, 4.95, 39.08], [4.01, 3.64, 36.92], [4.01, 6.25, 36.92], [0.07, 4.87, 34.78], [2.76, 5.05, 33.88], [4.04, 6.26, 30.9], [1.36, 6.26, 31.84]], "relaxed_positions_A": [[4.02, 3.32, 6.82], [1.34, 0.14, 7.69], [1.34, 3.79, 8.7], [4.01, 9.39, 9.17], [4.02, 6.1, 9.62], [4.02, 1.87, 10.81], [1.34, 8.6, 11.34], [1.34, 4.42, 12.19], [1.34, 1.16, 13.07], [4.02, 6.37, 13.21], [4.02, 9.66, 14.0], [4.02, 3.38, 15.04], [1.34, 7.03, 15.48], [1.34, 0.76, 16.51], [1.34, 4.05, 17.31], [4.02, 9.26, 17.44], [4.02, 5.97, 18.24], [4.02, 1.82, 19.27], [1.34, 8.59, 19.71], [1.34, 4.45, 20.75], [1.34, 1.16, 21.54], [4.02, 6.37, 21.68], [4.02, 9.65, 22.56], [4.02, 3.4, 23.46], [1.34, 7.1, 24.03], [1.34, 0.84, 25.23], [1.34, 4.14, 25.54], [4.02, 8.93, 25.98], [4.02, 5.35, 27.14], [1.34, 8.63, 28.07], [5.34, 7.55, 44.33], [2.66, 7.56, 44.32], [1.33, 8.85, 42.03], [1.33, 6.24, 41.63], [5.34, 10.15, 39.75], [5.34, 7.55, 39.04], [1.33, 6.25, 36.88], [1.33, 8.85, 36.87], [2.59, 7.62, 34.72], [5.24, 7.43, 33.84], [1.33, 8.85, 32.24], [4.01, 8.84, 31.77], [5.34, 2.35, 44.33], [2.66, 2.35, 44.32], [1.33, 3.64, 42.03], [1.33, 1.04, 41.63], [5.34, 4.95, 39.75], [5.34, 2.34, 39.04], [1.33, 1.04, 36.88], [1.33, 3.64, 36.87], [2.59, 2.42, 34.72], [5.23, 2.23, 33.83], [1.32, 3.64, 32.23], [4.0, 3.66, 31.76], [2.67, 10.16, 44.33], [5.34, 10.16, 44.32], [4.0, 1.04, 42.03], [4.0, 8.85, 41.63], [2.66, 2.34, 39.75], [2.66, 10.15, 39.04], [4.0, 8.85, 36.88], [4.0, 1.04, 36.87], [0.06, 10.08, 34.72], [2.77, 10.27, 33.84], [4.01, 1.03, 30.96], [1.33, 1.04, 31.74], [2.67, 4.95, 44.33], [5.34, 4.95, 44.32], [4.0, 6.24, 42.03], [4.0, 3.64, 41.63], [2.66, 7.55, 39.75], [2.66, 4.95, 39.04], [4.0, 3.64, 36.88], [4.0, 6.25, 36.87], [0.06, 4.87, 34.72], [2.77, 5.06, 33.84], [4.0, 6.25, 30.91], [1.32, 6.24, 31.73]], "largest_force_eV_per_A": 0.033}, "notes_on_the_results": {"warnings": ["Alone, the slab of Cs₂S has states deep in its gap, as a face that isn't fully reconstructed does. Its bare levels, the dipole and the work may therefore be far from a real surface's, and so may the line-up where the crystals hardly bond.", "The Fermi level has reached r²SCAN's own valence band, whose carriers hold it back, so the barriers are less sure. The edges are read just behind the relaxed atoms.", "The joined cell has rearranged, moving an atom of Ge in HfGe₂ by 1.3 Å, and another search could end elsewhere."]}, "run_times": ["structure search with the learned potential PET-MAD and D3 (78 atoms): 156 s on 16 vCPUs (AMD EPYC).", "r²SCAN+rVV10 potentials and edges of a bulk crystal in our DFT code (12 atoms): 11 s on 16 vCPUs (AMD EPYC).", "HSE06 band edges of a bulk crystal in our DFT code (12 atoms): 7 s on 16 vCPUs (AMD EPYC).", "r²SCAN+rVV10 relaxation of a slab in our DFT code, 7 runs (30 to 78 atoms): 40 to 717 s each on 16 vCPUs (AMD EPYC, Intel Xeon).", "r²SCAN+rVV10 single point of a slab in our DFT code, 7 runs (30 to 78 atoms): 32 to 407 s each on 16 vCPUs (AMD EPYC, Intel Xeon)."]}